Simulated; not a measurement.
{"film": "amorphous In–Ga–Mg oxide (In:Ga:Mg = 1:1:1)", "defect": "one H in an oxygen vacancy", "series": "Single H atoms in oxygen vacancies in amorphous In–Ga–Mg oxide (In:Ga:Mg = 1:1:1), from site to site", "method": "Plane-wave PAW DFT in our DFT code, at the one k-point (¼, ¼, ¼) and at the film's own fixed lattice. r²SCAN found the structures, with the middle of a smooth cutoff at 330 eV in the searches and then at 540 eV. HSE06, DD-PBE0 and HISS are single points at those structures, at 510 eV. DD-PBE0 has 1/ε∞ = 0.3 of exact exchange, by the film's calculated ε∞, and HISS is a double range-separated hybrid. An even number of electrons was relaxed without spin, and then tested for a lower magnetic state in r²SCAN, but in the hybrids only at saddles with a narrow gap. \"HSE06, relaxed\" is no single point, but has each structure converged again in HSE06. At each charge DFT relaxed starting structures about the site, and for a full shell that stayed there a learned potential proposed more. The lowest form at the site was taken, which needn't be the lowest in the cell. Where hops were searched, it then settled, step by step, into any lower minimum that it reaches with its electrons kept, either over less than 0.2 eV or, if that minimum is no hop away, by a way no higher than its lowest hop. Values are for the settled form unless they say otherwise. Only forms with the H on metal were searched, and a hydroxyl beside trapped electrons may lie lower, as one did by 1.1 eV in r²SCAN in a cell of amorphous SnO₂. Further electrons count as the defect's if a metal within 4.2 Å of the H has a good share of them, so their trap may be a new bond beside it. Some starts at −1 moved metals, an O or the H by 1 to 3 Å to make room for one, and how fast such a form arises is unknown. The learned potential followed up only the first round of those starts, and only where that gave a new or lower form. A hop moves an O or H by over 1.5 Å to another site, or changes what an H is bonded to. It keeps any trapped electrons at every minimum and saddle on its way, and in r²SCAN has a barrier back of at least 0.15 eV. Its barrier is r²SCAN's highest saddle over the start, with no zero-point energy or correction for images. Where it has several, those within 0.1 eV of that one were tested too, and some lower ones, as where its prefactor is large. Its rate adds the waiting time over any of them that lengthens the wait by a quarter or more in some method. An untested one may still be the slowest. A rate is along that one way, and counts no time in any minimum but the start. A hop's end may fall further. A single hop may be undone, so these aren't the activation energies of diffusion. Climbing-image nudged elastic bands (NEBs) ran towards the likeliest neighbouring minima. A saddle was sought at each hump, and any that converged was relaxed down both sides, until saddles, or NEBs with no hump, joined the two ends, or a few rounds had run. The lowest hops found are given, with each sort of end in turn. Rates are from harmonic transition-state theory with quantum modes and no thermal expansion, times Skodje and Truhlar's tunnelling factor for a parabolic barrier. A prefactor is one saddle's rate divided by exp(−barrier/kT), so it includes the zero-point energy, which the barrier leaves out. Every method's rate has r²SCAN's prefactor, in which any other mode within 15 cm⁻¹ of zero counts as 15. The modes are the whole cell's, at the lower cutoff. Structures and charges are r²SCAN's. A metal counts as bonded to O and to H within 2.65 and 2.45 Å for In, 2.35 and 2.2 Å for Ga and 2.65 and 2.45 Å for Mg. A bond to O is broken or made if it passes that by 0.15 Å on both sides. Coordinates are in Å from the O, the vacant site, the H or the middle of two H.", "film's_making": "The film is modelled by 6 cubic and periodic cells of 154 atoms, with no surface and no hydrogen of their own. They're fully oxidised (In at +3, Ga at +3, Mg at +2), so no cation dopes them, and they have no carriers. A learned potential cooled each from a melt, at 30 K/ps from 1,900 to 700 K, at no pressure. Its cations began mixed at random, and cells so small can't show whether they would separate. r²SCAN relaxed the cells to zero pressure, though a cube keeps a shear stress, mostly of 1 to 2 GPa, and aged them: it put a vacancy (neutral, and +2) or a proton at each O, or a hydride beside each metal atom, relaxed, undid that and relaxed again, and kept forms that were over 0.04 eV lower with no O–O or metal–metal bond. A wider search can still find lower ones. A sputtered or ALD film isn't made so, and its structure may differ.", "known_errors": "A random sample of defects was repeated, across some tens of amorphous oxides of In or Sn with various other cations. At the same structures, 55 r²SCAN barriers differed in VASP by 0.04 eV (root mean square; 5% of their mean). Against the RPA at the same structures, 227 barriers differed by 14% of their mean in r²SCAN, 8% in HSE06, 7% in DD-PBE0 and 18% in HISS (root mean squares). On average r²SCAN's were 7% lower, and HISS's 7% higher. The following tests are of the same methods in amorphous In–Ga–Zn oxides, and not in this film. At 34 sites r²SCAN's search was repeated with twice the effort and another seed. Of their 50 lowest barriers, 37 stayed within 0.05 eV. The rest moved by a median of 24%, and three several-fold, mostly as the defect began in another form. At the full cutoff and with opposite finite differences, 12 hops' r²SCAN prefactors moved by 0.08 of a decade (root mean square; 20%), but the harmonic approximation itself wasn't tested. Converged again in cells eight times as large, in r²SCAN at the lower cutoff, 61 barriers moved by 0.10 eV (root mean square; 12% of their mean), and most where the defect rearranges the film widely. Nine more had saddles whose filled level lay over r²SCAN's conduction edge or within 0.3 eV of it, and at least four of those ionised. Even with their electrons kept at the defect, the nine fell by 25% on average (17% in HSE06 at those structures), and two by over 75%.", "lab_check": "Nothing that this method gives for defects in this film has been checked against measurements. Against six measured amorphous oxides with Sn or Mg, HSE06's gaps were on average 31% too narrow, and HISS's and DD-PBE0's 12 and 15% off (root mean squares). What follows is of the same method in oxides of In, Ga and Zn alone. We found no measured barrier or rate that is known to be this defect's, so these values are unchecked. Models of films' anneals and transistors' drift that were built on like calculations have missed their tests against measurements.", "cell": {"atoms": "In22 Ga22 Mg22 O88", "side_Å": 12.51, "film's_density_g/cm³": 5.2}, "site": "cell 5, site 78 (In3Mg), an O that was chosen at random, apart from its cell's others", "charges": [{"charge": "+1", "start": {"vacant_O_site_in_the_perfect_film": {"its_metals_(and_how_many_O_each_has)": "Mg at 2.00 Å (5 O), In at 2.07 Å (6 O), In at 2.14 Å (6 O), In at 2.14 Å (6 O)", "Bader_charge_e": -1.36, "electron's_potential_energy_over_the_mean_at_O_eV": 0.04}, "hydrogen_is": "H on metal", "hydrogen": [{"nearest_O_Å": 2.605, "its_metals": "In at 1.96 Å (5 O), In at 2.18 Å (5 O), In at 2.20 Å (5 O), Mg at 2.21 Å (4 O)", "Bader_charge_e": -0.56}]}, "search": "36 relaxations at neighbouring places, 25 NEBs and 39 saddles", "ionising": "It can give electrons to the conduction band, as it becomes a hydroxyl. In r²SCAN the lowest such way found has its top 2.42 eV over the start. That is only an upper bound, and has no rate, since the band lies well over its true edge at this k-point.", "hops": [{"hop": "from H on metal to a hydroxyl", "saddles_on_the_way": 1, "H_moves_Å": [2.19], "film's_change": {"furthest_move": "Ga by 0.81 Å", "move_over_0.5_Å": "1 Ga", "bonds_broken": "1 In–O and 1 Ga–O", "bonds_made": "1 In–O and 2 Ga–O"}, "saddle": {"its_unstable_mode_moves_most": "H", "hydrogen": [{"nearest_O_Å": 1.499, "its_metals": "Mg at 2.05 Å (4 O), In at 2.20 Å (5 O)", "Bader_charge_e": -0.2}], "atoms_within_3.5_Å_of_the_moving_H_xyz": "H 0.00 0.00 0.00; O 1.13 0.78 0.59; Mg 1.83 -0.31 -0.88; In -2.04 0.72 0.39; In -0.16 -2.41 0.52; In -1.27 -1.02 -1.88; O -1.08 0.32 2.28; Ga 1.45 0.12 2.29; O -1.09 2.56 -0.06; O 0.86 -1.65 2.22; O 1.41 -2.34 -1.02; O -2.08 1.03 -2.07; O 2.12 0.90 -2.39; O -3.26 -0.85 -0.46", "imaginary_wavenumber_cm⁻¹": 1284}, "end": {"hydrogen_is": "a hydroxyl", "hydrogen": [{"nearest_O_Å": 0.981, "next_O_Å": 1.77, "between_those_O_Å": 2.72, "nearest_O's_metals": "Ga at 1.88 Å (4 O), Mg at 2.01 Å (4 O)", "Bader_charge_e": 0.6}], "trapped_electrons": {"of_the_highest_filled_level": "In with 5 O has 19% (and gains 0.73 e), In with 5 O has 8% (and gains 0.26 e), In with 5 O has 8% (and gains 0.24 e)", "closest_of_those_metals": "In–In at 2.88 Å, against 3.09 in the perfect film"}}, "end_over_the_start_eV": {"r²SCAN": -0.1, "HSE06": -0.16, "DD-PBE0": -0.1, "HISS": 0.09, "HSE06, relaxed": -0.17}, "barrier_eV": {"r²SCAN": 1.43, "HSE06": 1.51, "DD-PBE0": 1.59, "HISS": 1.83, "HSE06, relaxed": 1.5}, "barrier's_range_across_methods": {"eV": 0.4, "percent_of_their_mean": 26}, "zero-point_change_eV": -0.08, "rates": {"100 °C": {"prefactor_THz": 600.0, "log10_of_the_rate_per_second": {"r²SCAN": -4.5, "HSE06": -5.6, "DD-PBE0": -6.7, "HISS": -9.9, "HSE06, relaxed": -5.5}, "range_in_decades": 5.4, "H's_rate_over_D's": 3.7}, "250 °C": {"prefactor_THz": 200.0, "log10_of_the_rate_per_second": {"r²SCAN": 0.5, "HSE06": -0.2, "DD-PBE0": -1.1, "HISS": -3.3, "HSE06, relaxed": -0.2}, "range_in_decades": 3.9, "H's_rate_over_D's": 2.1}, "400 °C": {"prefactor_THz": 130.0, "log10_of_the_rate_per_second": {"r²SCAN": 3.4, "HSE06": 2.9, "DD-PBE0": 2.2, "HISS": 0.4, "HSE06, relaxed": 2.9}, "range_in_decades": 3.0, "H's_rate_over_D's": 1.7}}}, {"hop": "from H on metal to a hydroxyl", "saddles_on_the_way": 1, "H_moves_Å": [2.85], "film's_change": {"furthest_move": "In by 1.16 Å", "move_over_0.5_Å": "1 In and 1 O", "bonds_broken": "3 In–O and 1 Ga–O", "bonds_made": "1 In–O"}, "saddle": {"its_unstable_mode_moves_most": "H", "hydrogen": [{"nearest_O_Å": 1.364, "next_O_Å": 2.55, "between_those_O_Å": 2.75, "nearest_O's_metals": "Ga at 1.90 Å (5 O), Mg at 2.05 Å (5 O), In at 2.21 Å (5 O), Mg at 2.65 Å (4 O)", "its_metals": "In at 1.96 Å (5 O), Mg at 2.07 Å (4 O), In at 2.20 Å (5 O)", "Bader_charge_e": -0.15}], "atoms_within_3.5_Å_of_the_moving_H_xyz": "H 0.00 0.00 0.00; O 0.83 -1.08 0.15; In -1.73 0.35 -0.85; Mg 1.30 1.49 0.60; In -0.78 -1.21 1.66; O -1.81 -1.79 -0.16; Mg 0.04 -2.69 -0.85; O -0.55 0.79 -2.66; Ga 2.63 -1.37 -0.37; O 1.48 2.38 -1.12; O 2.96 0.46 0.56; O 0.37 -0.24 3.18", "imaginary_wavenumber_cm⁻¹": 1279}, "end": {"hydrogen_is": "a hydroxyl", "hydrogen": [{"nearest_O_Å": 0.987, "next_O_Å": 1.79, "between_those_O_Å": 2.71, "nearest_O's_metals": "Ga at 1.92 Å (5 O), Mg at 2.11 Å (5 O), Mg at 2.34 Å (4 O)", "Bader_charge_e": 0.6}], "trapped_electrons": {"of_the_highest_filled_level": "In with 3 O has 21% (and gains 0.90 e), In with 5 O has 9% (and gains 0.31 e)", "closest_of_those_metals": "In–In at 2.80 Å, against 3.12 in the perfect film"}}, "end_over_the_start_eV": {"r²SCAN": 0.5, "HSE06": 0.29, "DD-PBE0": 0.29, "HISS": 0.3, "HSE06, relaxed": 0.28}, "barrier_eV": {"r²SCAN": 1.66, "HSE06": 1.71, "DD-PBE0": 1.78, "HISS": 1.96, "HSE06, relaxed": 1.7}, "barrier's_range_across_methods": {"eV": 0.31, "percent_of_their_mean": 17}, "zero-point_change_eV": -0.06, "rates": {"100 °C": {"prefactor_THz": 530.0, "log10_of_the_rate_per_second": {"r²SCAN": -7.7, "HSE06": -8.3, "DD-PBE0": -9.3, "HISS": -11.8, "HSE06, relaxed": -8.2}, "range_in_decades": 4.1, "H's_rate_over_D's": 3.3}, "250 °C": {"prefactor_THz": 200.0, "log10_of_the_rate_per_second": {"r²SCAN": -1.7, "HSE06": -2.1, "DD-PBE0": -2.9, "HISS": -4.6, "HSE06, relaxed": -2.0}, "range_in_decades": 3.0, "H's_rate_over_D's": 2.0}, "400 °C": {"prefactor_THz": 140.0, "log10_of_the_rate_per_second": {"r²SCAN": 1.8, "HSE06": 1.4, "DD-PBE0": 0.8, "HISS": -0.5, "HSE06, relaxed": 1.5}, "range_in_decades": 2.3, "H's_rate_over_D's": 1.7}}}, {"hop": "from H on metal to a hydroxyl", "saddles_on_the_way": 1, "H_moves_Å": [2.54], "film's_change": {"furthest_move": "Ga by 0.28 Å", "bonds_made": "1 Mg–O"}, "saddle": {"its_unstable_mode_moves_most": "H", "hydrogen": [{"nearest_O_Å": 1.451, "its_metals": "In at 2.08 Å (5 O), In at 2.10 Å (5 O)", "Bader_charge_e": -0.12}], "atoms_within_3.5_Å_of_the_moving_H_xyz": "H 0.00 0.00 0.00; O -0.55 0.56 1.22; In -1.63 1.12 -0.64; In 0.42 -2.04 -0.31; O 1.62 -1.27 1.32; O 2.07 1.50 0.08; O -1.46 -2.26 0.60; Mg 2.37 0.15 -1.46; Ga 2.32 0.45 1.56; O -0.30 2.77 -0.81; In -0.63 -0.79 -2.81; In -1.74 -0.93 2.25; O -2.74 -0.52 -1.42; O 1.97 -1.96 -1.88; Ga 1.15 3.20 0.27; O -1.29 1.35 -2.87", "imaginary_wavenumber_cm⁻¹": 1414}, "end": {"hydrogen_is": "a hydroxyl", "hydrogen": [{"nearest_O_Å": 0.979, "next_O_Å": 1.77, "between_those_O_Å": 2.74, "nearest_O's_metals": "In at 2.19 Å (5 O), In at 2.28 Å (5 O), In at 2.28 Å (5 O)", "Bader_charge_e": 0.6}], "trapped_electrons": {"of_the_highest_filled_level": "In with 4 O has 19% (and gains 0.76 e), In with 5 O has 8% (and gains 0.29 e), In with 5 O has 7% (and gains 0.18 e)", "closest_of_those_metals": "In–In at 2.87 Å, against 3.12 in the perfect film"}}, "end_over_the_start_eV": {"r²SCAN": 0.12, "HSE06": 0.09, "DD-PBE0": 0.16, "HISS": 0.32, "HSE06, relaxed": 0.07}, "barrier_eV": {"r²SCAN": 1.7, "HSE06": 1.78, "DD-PBE0": 1.87, "HISS": 2.08, "HSE06, relaxed": 1.76}, "barrier's_range_across_methods": {"eV": 0.39, "percent_of_their_mean": 21}, "zero-point_change_eV": -0.09, "rates": {"100 °C": {"prefactor_THz": 2500.0, "log10_of_the_rate_per_second": {"r²SCAN": -7.5, "HSE06": -8.7, "DD-PBE0": -9.9, "HISS": -12.7, "HSE06, relaxed": -8.4}, "range_in_decades": 5.2, "H's_rate_over_D's": 5.2}, "250 °C": {"prefactor_THz": 560.0, "log10_of_the_rate_per_second": {"r²SCAN": -1.6, "HSE06": -2.4, "DD-PBE0": -3.3, "HISS": -5.3, "HSE06, relaxed": -2.2}, "range_in_decades": 3.7, "H's_rate_over_D's": 2.2}, "400 °C": {"prefactor_THz": 350.0, "log10_of_the_rate_per_second": {"r²SCAN": 1.9, "HSE06": 1.2, "DD-PBE0": 0.5, "HISS": -1.0, "HSE06, relaxed": 1.3}, "range_in_decades": 2.9, "H's_rate_over_D's": 1.8}}}]}], "note_on_the_runs": "A run of rough relaxations has up to four, with the time of all and the steps of the longest.", "run_times": ["rough r²SCAN relaxations of a search, in our DFT code, 9 runs (154 atoms): 460 to 3,248 s each on 4 vCPUs (AMD EPYC, Intel Xeon).", "rough r²SCAN bands, with their saddles and descents, in our DFT code, 25 runs (154 atoms): 482 to 5,083 s each on 4 vCPUs (AMD EPYC, Intel Xeon).", "r²SCAN saddle search and single point, in our DFT code, 4 runs (154 atoms): 170 to 718 s each on 8 vCPUs (AMD EPYC, Intel Xeon).", "single points in HSE06, DD-PBE0, HISS, with the search for lower states, in our DFT code, 6 runs (154 atoms): 36 to 55 s each on one H100.", "HSE06 saddle search and single point, in our DFT code, 3 runs (154 atoms): 30 to 101 s each on one H100.", "r²SCAN relaxation and single point, in our DFT code, 3 runs (154 atoms): 129 to 467 s each on 8 vCPUs (AMD EPYC, Intel Xeon).", "HSE06 relaxation and single point, in our DFT code, 3 runs (154 atoms): 21 to 29 s each on one H100.", "the whole cell's rough r²SCAN force constants, by finite differences, in our DFT code, 4 runs (154 atoms): 157 to 196 s each on one H100."]}